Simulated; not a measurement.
{"material": "P-31m CdAs₂O₆(10-12) on P4₂/mnm FeF₂(001)", "family": "junctions of semiconductors and insulators", "design": {"substrate": "FeF2", "film": "CdAs2O6", "fit": 1}, "method": "One abrupt interface between two stoichiometric slabs in vacuum, at 0 K, with the film strained to the substrate. Indices are on the axes of each space group's standard setting. Each crystal was relaxed beforehand in r²SCAN+rVV10 in VASP. The learned potential PET-MAD ranked its faces and endings, and with D3 chose the arrangement, and but for magnetic metals and some other magnets set the film's thinning and inner displacements and each slab's far face, which DFT holds as they are. r²SCAN+rVV10 in our DFT code (PAW, 480 eV, dipole correction) relaxed up to 6 Å on each side of the interface, and the same atoms of each slab alone, for up to three pairs of endings. The values are those of the pair with the highest work of separation less the cost of its two cuts, which is the potential's less what the bare slabs gain in DFT. Band edges are those of the unstrained bulk crystals in HSE06, plus any spin–orbit shift from r²SCAN in VASP, lined up by the atoms' potentials in each slab's middle, and followed to the interface along any field there.", "check_against_measurements": {"summary": "The valence offsets were compared with published measurements on 103 pairs, whatever face was measured, and the conduction offsets on 40, many of them derived from measured gaps. They were 0.91 and 0.93 eV off (root mean square). Half of the valence offsets were within 0.38 eV, but 19 missed by over 1 eV, and the worst by 3.9 eV. Sorted afterwards, those with a face that is said to be made neutral by a partly filled plane, or with a warning of a field, did no better than predicting no change, and those with a gap of over 6 eV were about 1.2 eV off. The work and the dipole are unchecked. About a fifth of the library was added after this comparison: most of its magnets, ordered alloys and semimetals, every crystal of over 24 atoms, and those with Pr, Nd or a noble gas.", "properties": {"valence offset": {"bar": "missed, with a mean error in a change of 0.92 eV, against a bar of 0.35 and 1.76 for predicting no change", "least_change_taken_as_resolved": "0.95 eV"}, "conduction offset": {"bar": "missed, with a mean error in a change of 0.70 eV, against a bar of 0.35 and 1.42 for predicting no change", "least_change_taken_as_resolved": "0.95 eV"}}}, "warnings": ["HSE06 can miss a magnet's gap by over 1 eV. It makes those of iron(III)'s and chromium(III)'s oxides too wide, and those of manganese(II)'s compounds too narrow.", "Nothing tests how far the two crystals would react in time, or whether this interface could be grown. Other faces, endings or oxygen contents can give very different values."], "caution": "Some of these results are doubtful; see the notes after them.", "substrate": {"formula": "FeF2", "space_group": "P4_2/mnm", "lattice_lengths_A": [4.618, 4.618, 3.331], "face": "(001)", "cells_in_the_ending": 1, "outer_planes_before_relaxing": "FeF₂, FeF₂ at 1.7 Å", "on_the_relaxed_bare_face": "each element's outermost atom lies at a depth of 0.0 Å for F and 0.2 Å for Fe", "space_group_note": "The group is that without the spins. The cell was relaxed in a magnetic order of lower symmetry.", "hse06_gap_eV": 3.71, "r2scan_rvv10_gap_without_spin_orbit_coupling_eV": 1.29, "spin_orbit_coupling_included": false, "bare_ionisation_energy_eV": 5.39, "bare_electron_affinity_eV": 1.68}, "film": {"formula": "CdAs2O6", "space_group": "P-31m", "lattice_lengths_A": [4.844, 4.844, 4.877], "face": "(10-12)", "cells_in_the_ending": 1, "outer_planes_before_relaxing": "AsO, O at 0.5 Å, CdO₂ at 0.9 Å, AsO at 1.5 Å", "on_the_relaxed_bare_face": "each element's outermost atom lies at a depth of 0.0 Å for O, 0.8 Å for As and 1.3 Å for Cd", "note": "The lattice lengths are the unstrained crystal's, and the bare levels the strained film's.", "hse06_gap_eV": 4.22, "r2scan_rvv10_gap_without_spin_orbit_coupling_eV": 3.05, "spin_orbit_coupling_included": true, "bare_ionisation_energy_eV": 9.22, "bare_electron_affinity_eV": 5.0}, "fit": "1 cell of CdAs₂O₆(10-12) on 2 of FeF₂(001), with [1-210] along [100], in 42.7 Å² and 165 atoms; the film is strained by −4.7% and −4.8% in the plane and +6.1% along its normal", "values": {"valence_offset_eV": -2.9, "conduction_offset_eV": -2.39, "work_of_separation_J_per_m2": 1.08, "shortest_distance_across_A": 1.95, "interface_dipole_eV": 0.93, "alignment": "staggered (type II), with the lower conduction edge in CdAs₂O₆ and the higher valence edge in FeF₂"}, "standard_errors": {"valence_offset_eV": 0.2, "conduction_offset_eV": 0.2, "interface_dipole_eV": 0.2}, "definitions": {"valence_offset_eV": "The film's valence edge less the substrate's.", "conduction_offset_eV": "The film's conduction edge less the substrate's.", "work_of_separation_J_per_m2": "The energy to part the interface into two relaxed slabs, with the film still strained.", "shortest_distance_across_A": "The shortest distance between an atom of the substrate and one of the film.", "interface_dipole_eV": "How far joining raises the film's levels against the substrate's, from where a common vacuum level puts them.", "standard_errors": "Rough allowances for tied endings, a field in a slab, charge in r²SCAN's bands or a semimetal's gap on the k-mesh. They aren't statistical, and leave out the method's own error."}, "search": ["the learned potential PET-MAD, with D3's dispersion, relaxed 32 placings, and has a work of separation of 1.04 J/m² for this one", "FeF₂ ends, before relaxing and in one cell of its face, in FeF₂, FeF₂ at 1.7 Å", "CdAs₂O₆ ends, before relaxing and in one cell of its face, in AsO, O at 0.5 Å, CdO₂ at 0.9 Å, AsO at 1.5 Å", "the potential has no spin, and was given Zn in place of Fe"], "other_endings": [], "bonding": "shortest distance across 1.95 Å (O–Fe, the film's atom first); contacts within 1.17 times their covalent radii and 0.7 Å of both atoms' shortest: O–Fe 7.0 per nm² at 1.95–2.23 Å, As–F 2.3 per nm² at 2.00 Å", "magnetism": ["bulk FeF₂ is antiferromagnetic, with 3.7 µB on Fe, which came lowest from 7 collinear starts in VASP's r²SCAN before it was relaxed; longer and non-collinear orders weren't tried, and the real crystal's may differ", "in our DFT code's spheres, which differ from VASP's, its magnetic atoms nearest the interface have 3.4 µB on Fe, against 3.2 µB on Fe at the bare face; inside the slab they have 3.4 µB on Fe", "FeF₂'s cells are counted as magnetic ones, and its slab's moments needn't cancel", "with spins started as in the bulk, the joined cell has −0.2 µB, and its parts 0.0"], "moments_of_the_structures_atoms_bohr_magnetons": [-3.17, -0.04, -0.04, 3.35, -0.03, -0.03, -3.39, 0.01, 0.01, 3.38, -0.01, -0.01, -3.38, 0.0, 0.0, 3.38, -0.0, -0.0, -3.38, 0.0, 0.0, 3.38, -0.0, -0.0, -3.38, 0.0, 0.0, 3.38, -0.0, -0.0, -3.39, 0.0, 0.0, 3.4, -0.01, -0.01, -3.4, 0.01, 0.0, 3.4, 0.01, 0.0, -3.17, -0.04, -0.04, 3.35, -0.03, -0.03, -3.39, 0.01, 0.01, 3.38, -0.01, -0.01, -3.38, 0.0, 0.0, 3.38, -0.0, -0.0, -3.38, 0.0, 0.0, 3.38, -0.0, -0.0, -3.38, 0.0, 0.0, 3.38, -0.0, -0.01, -3.39, 0.0, 0.0, 3.39, -0.0, -0.0, -3.45, 0.0, 0.0, 3.38, 0.03, 0.02, -0.0, -0.0, -0.0, -0.0, -0.0, -0.0, -0.0, -0.0, -0.0, -0.0, -0.0, -0.0, -0.0, -0.0, -0.0, -0.0, -0.0, -0.0, -0.0, -0.0, -0.0, -0.0, -0.0, -0.0, -0.0, -0.0, -0.0, -0.0, -0.0, -0.0, -0.0, -0.0, -0.0, -0.0, -0.0, -0.0, -0.0, -0.0, -0.0, -0.0, -0.0, -0.0, -0.0, -0.0, -0.0, -0.0, -0.0, -0.0, -0.0, -0.0, -0.0, -0.0, -0.0, -0.0, -0.0, -0.0, -0.0, -0.0, -0.0, -0.0, -0.0, -0.0, -0.0, -0.0, -0.0, -0.0, 0.0, 0.0, -0.0, -0.0, -0.0, -0.0, 0.01, -0.0, -0.0, 0.03, -0.01, 0.02, 0.04, -0.01, 0.02], "structure": {"cell_A": [[4.618, 0.0, 0.0], [0.0, 9.237, 0.0], [0.0, 0.0, 56.0]], "symbols": "Fe F F Fe F F Fe F F Fe F F Fe F F Fe F F Fe F F Fe F F Fe F F Fe F F Fe F F Fe F F Fe F F Fe F F Fe F F Fe F F Fe F F Fe F F Fe F F Fe F F Fe F F Fe F F Fe F F Fe F F Fe F F Fe F F Fe F F Fe F F O As O O Cd O O As O O As O O Cd O O As O O As O O Cd O O As O O As O O Cd O O As O O As O O Cd O O As O O As O O Cd O O As O O As O O Cd O O As O O As O O Cd O O As O O As O O Cd O O As O", "substrate_atoms": 84, "positions_from_the_learned_potential_A": [[2.31, 2.31, 7.06], [3.61, 1.0, 6.85], [1.01, 3.61, 6.85], [4.62, 0.0, 8.34], [3.25, 3.24, 8.54], [1.37, 1.37, 8.54], [2.31, 2.31, 10.1], [3.71, 0.91, 10.03], [0.91, 3.72, 10.03], [0.0, 0.0, 11.62], [3.23, 3.23, 11.62], [1.39, 1.39, 11.62], [2.31, 2.31, 13.29], [3.7, 0.92, 13.29], [0.92, 3.7, 13.29], [0.0, 0.0, 14.95], [3.23, 3.23, 14.95], [1.39, 1.39, 14.95], [2.31, 2.31, 16.62], [3.7, 0.92, 16.62], [0.92, 3.7, 16.62], [0.0, 0.0, 18.28], [3.23, 3.23, 18.28], [1.39, 1.39, 18.28], [2.31, 2.31, 19.95], [3.7, 0.92, 19.95], [0.92, 3.7, 19.95], [0.0, 0.0, 21.62], [3.23, 3.23, 21.62], [1.39, 1.39, 21.62], [2.31, 2.31, 23.28], [3.7, 0.92, 23.28], [0.92, 3.7, 23.28], [0.02, 9.2, 24.83], [3.29, 3.22, 24.78], [1.34, 1.46, 24.86], [2.37, 2.45, 26.36], [3.53, 0.84, 26.25], [1.0, 3.82, 26.41], [4.31, 0.06, 27.87], [3.53, 2.92, 27.92], [1.22, 1.51, 27.89], [2.31, 6.93, 7.06], [3.61, 5.62, 6.85], [1.01, 8.23, 6.85], [4.62, 4.62, 8.34], [3.25, 7.86, 8.54], [1.37, 5.99, 8.54], [2.31, 6.93, 10.1], [3.71, 5.53, 10.03], [0.91, 8.33, 10.03], [0.0, 4.62, 11.62], [3.23, 7.85, 11.62], [1.39, 6.01, 11.62], [2.31, 6.93, 13.29], [3.7, 5.54, 13.29], [0.92, 8.32, 13.29], [0.0, 4.62, 14.95], [3.23, 7.85, 14.95], [1.39, 6.01, 14.95], [2.31, 6.93, 16.62], [3.7, 5.54, 16.62], [0.92, 8.32, 16.62], [0.0, 4.62, 18.28], [3.23, 7.85, 18.28], [1.39, 6.01, 18.28], [2.31, 6.93, 19.95], [3.7, 5.54, 19.95], [0.92, 8.32, 19.95], [0.0, 4.62, 21.62], [3.23, 7.85, 21.62], [1.39, 6.01, 21.62], [2.31, 6.93, 23.28], [3.7, 5.54, 23.28], [0.92, 8.32, 23.28], [0.01, 4.67, 24.87], [3.25, 7.75, 24.94], [1.33, 6.12, 24.87], [2.26, 6.86, 26.55], [3.56, 5.34, 26.49], [0.93, 8.45, 26.55], [0.01, 4.57, 28.11], [3.33, 7.58, 28.15], [1.15, 6.12, 27.98], [3.0, 3.08, 48.99], [2.74, 4.69, 48.36], [1.95, 5.92, 49.15], [0.96, 1.45, 48.23], [2.53, 7.62, 47.86], [4.05, 5.39, 47.63], [3.28, 0.53, 47.7], [2.39, 2.16, 47.47], [1.8, 3.89, 47.08], [0.68, 8.42, 46.74], [0.13, 0.92, 46.7], [3.86, 2.48, 46.48], [3.21, 7.22, 45.78], [0.09, 4.35, 45.7], [1.57, 1.61, 45.89], [0.94, 6.33, 45.22], [0.07, 7.91, 45.06], [4.11, 0.37, 45.04], [2.99, 5.01, 44.39], [2.4, 6.71, 44.24], [1.52, 8.3, 44.06], [0.9, 3.69, 43.6], [2.35, 0.98, 43.67], [3.85, 7.43, 43.49], [3.22, 2.81, 43.02], [2.36, 4.38, 42.8], [1.77, 6.08, 42.66], [0.65, 1.51, 42.19], [0.07, 3.21, 42.05], [3.82, 4.77, 41.82], [3.21, 0.25, 41.35], [0.06, 6.68, 41.3], [1.54, 3.88, 41.26], [0.92, 8.6, 40.78], [0.05, 0.93, 40.57], [4.08, 2.63, 40.43], [2.96, 7.29, 39.95], [2.38, 8.99, 39.81], [1.51, 1.32, 39.59], [0.9, 6.04, 39.12], [2.37, 3.23, 39.07], [3.84, 0.43, 39.02], [3.22, 5.14, 38.54], [2.36, 6.71, 38.33], [1.77, 8.41, 38.19], [0.65, 3.84, 37.71], [0.07, 5.54, 37.57], [3.82, 7.11, 37.35], [3.21, 2.59, 36.88], [0.06, 9.02, 36.83], [1.54, 6.21, 36.79], [0.92, 1.69, 36.31], [0.05, 3.26, 36.09], [4.08, 4.96, 35.95], [2.96, 0.39, 35.48], [2.38, 2.09, 35.34], [1.51, 3.65, 35.11], [0.88, 8.29, 34.67], [2.35, 5.54, 34.59], [3.83, 2.77, 34.54], [3.21, 7.43, 34.11], [2.33, 9.0, 33.9], [1.74, 1.46, 33.74], [0.61, 6.09, 33.21], [0.04, 7.79, 33.11], [3.79, 0.13, 32.91], [3.16, 4.83, 32.34], [0.04, 2.02, 32.33], [1.52, 8.45, 32.36], [0.87, 3.96, 31.81], [4.61, 5.53, 31.58], [4.04, 7.24, 31.47], [2.96, 2.62, 30.96], [2.32, 4.31, 30.8], [1.46, 5.91, 30.61], [0.85, 0.99, 30.44], [2.26, 7.98, 30.21], [3.76, 5.01, 29.99], [3.13, 0.59, 29.29], [2.02, 1.83, 29.62], [1.52, 3.54, 29.32]], "relaxed_positions_A": [[2.31, 2.31, 7.06], [3.61, 1.0, 6.85], [1.01, 3.61, 6.85], [4.62, 0.0, 8.34], [3.25, 3.24, 8.54], [1.37, 1.37, 8.54], [2.31, 2.31, 10.1], [3.71, 0.91, 10.03], [0.91, 3.72, 10.03], [0.0, 0.0, 11.62], [3.23, 3.23, 11.62], [1.39, 1.39, 11.62], [2.31, 2.31, 13.29], [3.7, 0.92, 13.29], [0.92, 3.7, 13.29], [0.0, 0.0, 14.95], [3.23, 3.23, 14.95], [1.39, 1.39, 14.95], [2.31, 2.31, 16.62], [3.7, 0.92, 16.62], [0.92, 3.7, 16.62], [0.0, 0.0, 18.28], [3.23, 3.23, 18.28], [1.39, 1.39, 18.28], [2.31, 2.31, 19.95], [3.7, 0.92, 19.95], [0.92, 3.7, 19.95], [0.0, 0.0, 21.62], [3.23, 3.23, 21.62], [1.39, 1.39, 21.62], [2.31, 2.31, 23.28], [3.7, 0.92, 23.28], [0.92, 3.7, 23.28], [0.02, 9.19, 24.96], [3.29, 3.22, 24.88], [1.37, 1.4, 24.92], [2.38, 2.36, 26.51], [3.59, 0.79, 26.54], [1.02, 3.78, 26.54], [4.41, 0.07, 28.34], [3.47, 2.95, 28.15], [1.16, 1.54, 27.99], [2.31, 6.93, 7.06], [3.61, 5.62, 6.85], [1.01, 8.23, 6.85], [4.62, 4.62, 8.34], [3.25, 7.86, 8.54], [1.37, 5.99, 8.54], [2.31, 6.93, 10.1], [3.71, 5.53, 10.03], [0.91, 8.33, 10.03], [0.0, 4.62, 11.62], [3.23, 7.85, 11.62], [1.39, 6.01, 11.62], [2.31, 6.93, 13.29], [3.7, 5.54, 13.29], [0.92, 8.32, 13.29], [0.0, 4.62, 14.95], [3.23, 7.85, 14.95], [1.39, 6.01, 14.95], [2.31, 6.93, 16.62], [3.7, 5.54, 16.62], [0.92, 8.32, 16.62], [0.0, 4.62, 18.28], [3.23, 7.85, 18.28], [1.39, 6.01, 18.28], [2.31, 6.93, 19.95], [3.7, 5.54, 19.95], [0.92, 8.32, 19.95], [0.0, 4.62, 21.62], [3.23, 7.85, 21.62], [1.39, 6.01, 21.62], [2.31, 6.93, 23.28], [3.7, 5.54, 23.28], [0.92, 8.32, 23.28], [0.01, 4.67, 24.96], [3.26, 7.78, 24.98], [1.35, 6.1, 24.96], [2.29, 6.92, 26.69], [3.58, 5.42, 26.63], [0.95, 8.4, 26.73], [0.02, 4.55, 28.3], [3.4, 7.6, 28.34], [1.2, 6.08, 28.15], [2.83, 3.1, 49.18], [2.57, 4.72, 48.54], [1.78, 5.95, 49.34], [0.79, 1.48, 48.42], [2.36, 7.65, 48.05], [3.88, 5.42, 47.82], [3.11, 0.55, 47.89], [2.22, 2.18, 47.66], [1.63, 3.92, 47.27], [0.51, 8.44, 46.93], [-0.04, 0.95, 46.89], [3.69, 2.51, 46.67], [3.04, 7.25, 45.97], [-0.08, 4.38, 45.89], [1.4, 1.63, 46.08], [0.77, 6.36, 45.41], [-0.1, 7.94, 45.25], [3.94, 0.4, 45.22], [2.82, 5.03, 44.58], [2.23, 6.74, 44.43], [1.35, 8.32, 44.25], [0.73, 3.72, 43.79], [2.18, 1.01, 43.86], [3.68, 7.46, 43.68], [3.05, 2.84, 43.21], [2.19, 4.41, 42.99], [1.6, 6.11, 42.85], [0.48, 1.54, 42.38], [-0.1, 3.24, 42.23], [3.65, 4.8, 42.01], [3.04, 0.28, 41.54], [-0.11, 6.71, 41.49], [1.36, 3.91, 41.45], [0.75, 8.62, 40.97], [-0.12, 0.96, 40.75], [3.91, 2.65, 40.62], [2.79, 7.32, 40.14], [2.21, 9.02, 40.0], [1.34, 1.35, 39.78], [0.73, 6.07, 39.3], [2.2, 3.26, 39.25], [3.67, 0.46, 39.21], [3.05, 5.17, 38.73], [2.19, 6.74, 38.52], [1.6, 8.44, 38.38], [0.48, 3.87, 37.9], [-0.1, 5.57, 37.76], [3.65, 7.13, 37.54], [3.04, 2.61, 37.07], [-0.11, 9.04, 37.02], [1.36, 6.24, 36.97], [0.75, 1.72, 36.5], [-0.12, 3.29, 36.28], [3.91, 4.99, 36.14], [2.79, 0.42, 35.67], [2.21, 2.12, 35.52], [1.34, 3.68, 35.3], [0.7, 8.32, 34.85], [2.17, 5.57, 34.78], [3.67, 2.79, 34.73], [3.03, 7.46, 34.28], [2.15, 9.03, 34.08], [1.57, 1.49, 33.93], [0.43, 6.13, 33.4], [-0.14, 7.83, 33.28], [3.61, 0.16, 33.08], [2.98, 4.84, 32.56], [-0.1, 2.01, 32.5], [1.33, 8.51, 32.53], [0.69, 3.97, 32.04], [4.43, 5.54, 31.79], [3.85, 7.25, 31.65], [2.74, 2.6, 31.22], [2.14, 4.31, 31.04], [1.28, 5.91, 30.82], [0.59, 1.02, 30.46], [2.02, 7.92, 30.33], [3.59, 4.99, 30.22], [2.93, 0.52, 29.53], [1.9, 1.84, 29.82], [1.38, 3.57, 29.53]], "largest_force_eV_per_A": 0.092}, "notes_on_the_results": {"warnings": ["The slab of FeF₂ carries a field, by which its levels are put 0.31 eV higher at the interface than in its middle. The values are less sure for that.", "In r²SCAN's narrower gaps the two crystals' bands overlap, so charge that passes between them may make the offsets too small.", "FeF₂'s d shells can be filled in several ways of nearly equal energy, and no lower one was sought, in the bulk or in a slab. Its gap and the work are less sure for that."]}, "run_times": ["structure search with the learned potential PET-MAD and D3 (165 atoms): 972 s on 16 vCPUs (AMD EPYC).", "r²SCAN+rVV10 potentials and edges of a bulk crystal in our DFT code, 2 runs (6 to 9 atoms): 6 s each on 16 vCPUs (AMD EPYC).", "HSE06 band edges of a bulk crystal in our DFT code, 2 runs (6 to 9 atoms): 11 to 12 s each on 16 vCPUs (AMD EPYC).", "r²SCAN+rVV10 relaxation of a slab in our DFT code, 5 runs (81 to 165 atoms): 80 to 3,647 s each on 16 vCPUs (AMD EPYC, Intel Xeon).", "r²SCAN+rVV10 single point of a slab in our DFT code, 3 runs (81 to 165 atoms): 75 to 870 s each on 16 vCPUs (Intel Xeon)."]}